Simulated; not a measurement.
{"property": "local vibrational modes of a defect", "host": "hexagonal La₂O₃", "formula": "La2O3", "defect": "Al on a site of La paired with N on a site of O", "symbol": "Al_La–N_O", "charge": "-1", "space_group_of_the_host": "P-3m1", "series": ["Local modes of N on a site of O paired with another defect, in hexagonal La₂O₃", "Local modes of Al_La–N_O in hexagonal La₂O₃, by charge", "Local modes of Al_La–N_O(-1) across hosts"], "method": "Every value is calculated by DFT, and not measured, in the plane-wave PAW program VASP 6.6.1, and is in the meta-GGA r²SCAN unless it's under another method's name. The cell has 70 sites, on the lattice of r²SCAN in our DFT code, with one mean-value k-point, a cutoff of 500 eV and the PAW files Al, La_GW, N_GW_new and O_GW_new. Its charge has a uniform background, and its forces no correction for that. Each run began with a rough one in PBEsol, from neutral atoms, whose mismatch in charge can set off a BRMIX warning there. The form and spin that it starts from were the lowest at this charge in HSE06, in a search of many sites, shapes and spins in our DFT code, on an earlier build, in which this charge is stable for some Fermi levels. That leaves out states whose carrier spreads into the host's bands. Such a search misses a lower form in about 4% of cases. r²SCAN relaxed that start, and moved each light atom (N#2 and Al#1) by ±0.02 Å along three axes. The other force constants began as the perfect supercell's in r²SCAN, with guessed springs for new bonds. Those that a local mode needs were then calculated, by further moves along it, until at least 95% of it lay along calculated moves. That analysis is by our own code. To compare methods, the screened hybrid HSE06 and the GGAs PBEsol and RPBE were each set to relax the defect in that cell, and to move it there along the highest of those modes, up to three (only the highest of a degenerate set), allowing for a small change in their shape. All keep that one lattice. Each method's own would change its values. There is no dispersion term, spin–orbit coupling, temperature or zero-point expansion of the lattice.", "lab_check": "For modes of heavier atoms, r²SCAN passed a check against 45 measured lines in semiconductors, with none in an oxide. It found no mode for one. Its harmonic values of the rest were 2.0% off on average and 9% at worst, and its changes between defects in one host were 8% off, with the right sign in 269 of the 270 that were over 3%. HSE06 was about 2% off, and PBEsol and RPBE 3 to 4% too low. Over both H and heavier atoms, 45 isotope shifts were 4.6% off. Most of the measured lines were read in abstracts, reviews and tables, and no mode in a gap of the host's bands was among them.", "known_error": "In 95 defects in oxides, nitrides and other crystals with wide gaps, a cell of about twice this size changed local modes by 0.5% on average and 2.6% at most, but for one that relaxed otherwise. A 2×2×2 k-mesh changed those of about 120 defects by 0.2% on average and 3% at most. Harder PAW files at 950 eV changed 115 defects' modes by 0.5% on average and 7% at most. Moving every atom changed three defects' by at most 0.2%. A mode near a band's edge can count as local in one cell and not in another, and one can be missed if it's weakly localised, above all in a gap, or if it lies mostly on a displaced neighbour. Under 1,000 cm⁻¹ HSE06's values, which come from its forces, are now and then rough. ", "definitions": "A local mode here lies outside the perfect crystal's phonon bands (over 1% above their top, or in a gap and 2.5% clear of them), and has at least 30% of its kinetic energy on the light atoms and their neighbours. The defect's other atoms may have modes of their own, which are given apart, and only where they were calculated and lie over 2% above the bands. The point group is that of the atoms within about 3 Å of the defect, to 0.05 Å. Modes that it makes degenerate are given as one, at their mean, since the cell's shape and its k-points can split them, and can lower the point group too. Wavenumbers are harmonic unless they're called anharmonic, and are for each element's commonest isotope. Whether a mode shows in infrared absorption or Raman scattering isn't calculated. A light atom's force constants and own wavenumbers are with every other atom held, along its three principal axes, and aren't lines of a spectrum. Its quartiles are those of the wavenumbers among which its kinetic energy along that axis is shared once all atoms move. Inside the host's bands these are rough, since they rest mostly on the perfect crystal's force constants, and are no sharp lines. A small v is a vacancy.", "structure_in_r²SCAN": {"shape": "One Al lies 0.87 Å from a 7-fold site of La, with 3 O at 1.82 to 1.84 Å, 1 N at 1.86 Å and 1 La at 3.21 Å. One N lies 0.37 Å from a 4-fold site of O, with 1 Al at 1.86 Å, 3 La at 2.41 to 2.53 Å and 3 O at 2.80 to 3.10 Å. Those two atoms are 1.86 Å apart.", "point_group": "C1, but within 0.15 Å of Cs", "atoms_Å": {"Al#1": "0.000 0.000 0.000", "N#2": "-1.592 0.946 0.203", "O#3": "1.601 0.824 0.250", "O#4": "0.032 -1.807 0.215", "O#5": "0.063 -0.027 -1.835", "La#6": "-3.716 -0.012 0.838", "La#7": "-1.861 3.267 0.838", "La#8": "-1.936 1.153 -2.293"}, "largest_force_left_eV/Å": 0.006}, "electrons_in_r²SCAN": {"net_spin_μB": 0, "least_gap_within_one_spin_at_the_k_point_eV": 3.45, "energies_of_other_net_spins_above_it_unrelaxed_eV": {"2 μB": 3.55}}, "top_of_the_host's_phonon_bands_in_r²SCAN": "552 cm⁻¹, from the force constants of a perfect cell of 120 sites. Those lack the long-range field of the longest longitudinal optical waves, which may lie higher, or in a gap. Without that field a gap among the optical bands can also close, and a mode in it then isn't listed.", "local_modes": [{"r²SCAN_wavenumber_cm⁻¹": 700, "degeneracy": 1, "lies": "27% above the host's phonon bands", "motion": "It's shared by Al#1 and N#2.", "shares_of_its_kinetic_energy": {"N#2": 0.72, "Al#1": 0.21, "O#5": 0.03}, "moves_for_a_longest_of_1": {"Al#1": "0.33 -0.20 0.00", "N#2": "-0.84 0.50 0.20", "O#5": "0.03 -0.01 -0.19"}, "changes_of_bonds_with_those_moves": {"Al#1–N#2": 1.38, "N#2–La#6": -0.6, "N#2–La#7": -0.63, "N#2–O#5": 0.98, "Al#1–O#3": -0.16, "Al#1–O#4": -0.17, "Al#1–O#5": 0.17, "Al#1–La#8": 0.26}, "direction_of_N#2's_move": "78° from the c axis", "isotopes_in_r²SCAN": [{"change": "¹⁵N in place of ¹⁴N at N#2", "wavenumber_cm⁻¹": 684, "shift_cm⁻¹": -16.7}, {"change": "¹⁸O in place of ¹⁶O at O#5", "wavenumber_cm⁻¹": 699, "shift_cm⁻¹": -1.0}], "by_method_cm⁻¹": {"r²SCAN": 700, "HSE06": 702, "PBEsol": 678, "RPBE": 688}, "methods'_range_as_%_of_their_mean": 3.5}, {"r²SCAN_wavenumber_cm⁻¹": 632, "degeneracy": 1, "lies": "14% above the host's phonon bands", "motion": "It mainly stretches O#3–Al#1.", "shares_of_its_kinetic_energy": {"O#3": 0.4, "O#5": 0.19, "O#4": 0.18, "Al#1": 0.17}, "moves_for_a_longest_of_1": {"Al#1": "-0.49 0.09 0.10", "N#2": "-0.12 0.11 0.07", "O#3": "0.88 0.42 0.20", "O#4": "0.06 -0.65 0.14", "O#5": "0.13 -0.03 -0.68"}, "changes_of_bonds_with_those_moves": {"Al#1–N#2": -0.31, "N#2–La#7": -0.15, "N#2–O#5": 0.74, "Al#1–O#3": 1.37, "Al#1–O#4": 0.74, "Al#1–O#5": 0.8, "Al#1–La#8": -0.27}, "isotopes_in_r²SCAN": [{"change": "¹⁸O in place of ¹⁶O at O#3", "wavenumber_cm⁻¹": 613, "shift_cm⁻¹": -18.6}], "by_method_cm⁻¹": {"r²SCAN": 632, "HSE06": 630, "PBEsol": 604, "RPBE": 612}, "methods'_range_as_%_of_their_mean": 4.4}, {"r²SCAN_wavenumber_cm⁻¹": 629, "degeneracy": 1, "lies": "14% above the host's phonon bands", "shares_of_its_kinetic_energy": {"Al#1": 0.38, "O#4": 0.35, "O#3": 0.14}, "moves_for_a_longest_of_1": {"Al#1": "0.32 0.73 0.05", "N#2": "-0.11 -0.11 0.01", "O#3": "-0.52 -0.33 -0.13", "O#4": "-0.02 -0.98 0.19", "O#5": "-0.01 -0.08 -0.19"}, "changes_of_bonds_with_those_moves": {"N#2–La#6": -0.15, "N#2–O#5": 0.19, "Al#1–O#3": -1.24, "Al#1–O#4": 1.71, "Al#1–O#5": 0.24}, "direction_of_Al#1's_move": "86° from the c axis", "isotopes_in_r²SCAN": [{"change": "¹⁸O in place of ¹⁶O at O#4", "wavenumber_cm⁻¹": 612, "shift_cm⁻¹": -16.4}], "by_method_cm⁻¹": {"r²SCAN": 629, "HSE06": 624, "PBEsol": 602, "RPBE": 608}, "methods'_range_as_%_of_their_mean": 4.4}, {"r²SCAN_wavenumber_cm⁻¹": 580, "degeneracy": 1, "lies": "5% above the host's phonon bands, but so near them that the longest longitudinal optical waves, which the cell lacks, may reach it", "motion": "It mainly stretches O#5–Al#1.", "shares_of_its_kinetic_energy": {"Al#1": 0.29, "O#5": 0.28, "O#4": 0.06, "O#3": 0.05, "N#2": 0.03}, "moves_for_a_longest_of_1": {"Al#1": "0.09 -0.10 0.78", "N#2": "0.17 -0.06 -0.29", "O#3": "-0.30 -0.13 -0.25", "O#4": "-0.02 0.37 -0.25", "O#5": "0.14 -0.03 -0.99"}, "changes_of_bonds_with_those_moves": {"Al#1–N#2": -0.17, "N#2–La#6": 0.21, "N#2–La#7": 0.16, "N#2–La#8": -0.27, "N#2–O#5": 0.48, "Al#1–O#3": -0.5, "Al#1–O#4": -0.59, "Al#1–O#5": 1.77, "Al#1–La#8": 0.66}, "direction_of_Al#1's_move": "10° from the c axis", "isotopes_in_r²SCAN": [{"change": "¹⁵N in place of ¹⁴N at N#2", "wavenumber_cm⁻¹": 579, "shift_cm⁻¹": -0.6}, {"change": "¹⁸O in place of ¹⁶O at O#5", "wavenumber_cm⁻¹": 570, "shift_cm⁻¹": -9.7}]}], "light_atoms_in_r²SCAN": [{"atom": "N#2", "neighbours_Å": {"Al#1": 1.863, "La#6": 2.414, "La#7": 2.421, "La#8": 2.528, "O#5": 2.8}, "principal_axes": [{"axis": "-0.84 0.50 0.21", "force_constant_eV/Å²": 20.2, "own_wavenumber_cm⁻¹": 626, "quartiles_cm⁻¹": [540, 700, 700]}, {"axis": "0.51 0.86 0.01", "force_constant_eV/Å²": 8.9, "own_wavenumber_cm⁻¹": 416, "quartiles_cm⁻¹": [310, 400, 510]}, {"axis": "0.18 -0.11 0.98", "force_constant_eV/Å²": 6.9, "own_wavenumber_cm⁻¹": 366, "quartiles_cm⁻¹": [260, 320, 440]}]}, {"atom": "Al#1", "neighbours_Å": {"O#3": 1.818, "O#4": 1.82, "O#5": 1.836, "N#2": 1.863, "La#8": 3.215}, "principal_axes": [{"axis": "-0.88 0.48 -0.02", "force_constant_eV/Å²": 23.8, "own_wavenumber_cm⁻¹": 490, "quartiles_cm⁻¹": [290, 410, 630]}, {"axis": "0.48 0.88 0.03", "force_constant_eV/Å²": 22.0, "own_wavenumber_cm⁻¹": 471, "quartiles_cm⁻¹": [280, 400, 630]}, {"axis": "-0.04 -0.02 1.00", "force_constant_eV/Å²": 18.0, "own_wavenumber_cm⁻¹": 426, "quartiles_cm⁻¹": [280, 420, 580]}]}], "bonds_by_method_Å": {"N#2–Al#1": {"r²SCAN": 1.863, "HSE06": 1.861, "PBEsol": 1.872, "RPBE": 1.869}, "mean from Al#1 to O#3, O#4 and O#5": {"r²SCAN": 1.825, "HSE06": 1.826, "PBEsol": 1.838, "RPBE": 1.841}}, "host_crystal": {"primitive_cell_Å": ["3.9352 0.0000 0.0000", "-1.9676 3.4080 0.0000", "0.0000 0.0000 6.1270"], "supercell_matrices": {"70 sites": [[2, -1, 0], [-1, -3, -1], [1, 3, -1]]}}, "run_times": ["r²SCAN relaxation, force constants and local modes, in VASP, in the small cell (70 atoms): 9,757 s on 16 vCPUs (Intel Xeon).", "HSE06 relaxation and displacements, in VASP, in the small cell (70 atoms): 5,988 s on 32 vCPUs (AMD EPYC).", "PBEsol relaxation and displacements, in VASP, in the small cell (70 atoms): 2,780 s on 16 vCPUs (AMD EPYC).", "RPBE relaxation and displacements, in VASP, in the small cell (70 atoms): 1,558 s on 16 vCPUs (AMD EPYC).", "r²SCAN single point at another spin, in VASP, in the small cell (70 atoms): 419 s on 16 vCPUs (AMD EPYC)."]}